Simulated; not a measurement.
{"property": "energy of slip along a plane", "host": "Y", "host_structure": "hcp", "slip": "slip by 1/3[-1 -1 2 3] on (1 1 -2 2)", "series": ["The slip by 1/3[-1 -1 2 3] on (1 1 -2 2) in hcp crystals", "Slip in hcp Y"], "definition": "It's the generalised stacking-fault energy: the excess over the perfect crystal, for each unit of area, as the crystal above a plane slips on that below. Its highest value is the unstable fault energy, and isn't a dislocation's Peierls barrier. On the straight path the atoms and the cell relax only along the normal. On the free path they also relax sideways, at right angles to the vector. No atom relaxes along the vector, and the plane keeps its smallest cell, so a lower route may exist.", "method": "r²SCAN, with plane waves and PAW, in a leaning periodic cell of 28 atoms with no vacuum, and one slip plane in its 22 Å. The learned potential PET-MAD mapped 187 shifts, up to 2.4 Å to either side of the straight path. Its lowest route gave the free path's starts. The plane waves faded out smoothly about a cutoff of 300 eV, with Gaussian smearing of 0.2 eV, and energies are taken to zero width. It was relaxed on 5×5×1 k-points, and its energy is on 9×8×2. r²SCAN gives the perfect crystal a moment of up to 0.64 μB an atom, though it isn't a magnet, so every run was without spin. PBEsol, RPBE and LDA repeated the highest points as single points on r²SCAN's structures, at 300, 300 and 300 eV. The structures were scaled by 0.978 for PBEsol, 1.006 for RPBE and 0.963 for LDA, which brings the pure host to that functional's own volume. There is no spin–orbit coupling, and no vibration or temperature. Neighbours are listed out to 4.34 Å, or to 1.22 times the nearest one's distance if that is more.", "known_errors": "The energy of slip hasn't been checked against measurements. Cells half as long again moved six curves' tops by 0.3% on average. A search on a wider grid, with about four times the points, found no lower unbroken path for any of 20 curves drawn at random.", "geometry_r2SCAN": {"vector_in_the_printed_cells_ang": [0.0, 6.796, 0.0], "its_length_ang": 6.796, "gap_between_the_atomic_planes_ang": 1.547}, "straight_path": {"highest_energy_mJ_per_m2": {"r2SCAN": 686, "PBEsol": 704, "RPBE": 665, "LDA": 703}, "agreement": "The methods agree on the sign. They span 39, or 6% of their mean size.", "its_share_of_the_vector": 0.71, "steepest_slope_r2SCAN_GPa": 5.84, "curve_r2SCAN": {"share_of_the_vector": [0.062, 0.125, 0.188, 0.25, 0.312, 0.375, 0.438, 0.5, 0.562, 0.625, 0.688, 0.71, 0.75, 0.812, 0.875, 0.938], "energy_mJ_per_m2": [67.8, 193, 300, 356, 375, 404, 462, 519, 561, 625, 681, 686, 663, 532, 306, 84.8], "restoring_stress_GPa": [2.73, 3.07, 1.96, 0.67, 0.35, 1.0, 1.49, 1.24, 1.4, 1.74, 0.63, -0.13, -1.76, -4.43, -5.84, -4.17], "expansion_along_the_normal_ang": [0.04, 0.11, 0.19, 0.25, 0.27, 0.23, 0.17, 0.11, 0.08, 0.1, 0.15, 0.16, 0.18, 0.14, 0.06, 0.0], "shortest_distance_across_the_plane_ang": ["Y–Y 3.52", "Y–Y 3.44", "Y–Y 3.41", "Y–Y 3.40", "Y–Y 3.40", "Y–Y 3.35", "Y–Y 3.17", "Y–Y 3.07", "Y–Y 3.01", "Y–Y 2.99", "Y–Y 3.02", "Y–Y 3.04", "Y–Y 3.07", "Y–Y 3.11", "Y–Y 3.17", "Y–Y 3.31"]}, "at_the_highest_point_r2SCAN": {"on_the_coarser_mesh_mJ_per_m2": 692, "nearest_inequivalent_atoms": [{"element": "Y", "height_ang": -5.46, "neighbours_ang": "1 Y at 3.518, 2 Y at 3.561, 1 Y at 3.573, 2 Y at 3.587, 2 Y at 3.641, 1 Y at 3.695, 3 Y at 3.708"}, {"element": "Y", "height_ang": -4.01, "neighbours_ang": "1 Y at 3.433, 1 Y at 3.518, 1 Y at 3.527, 3 Y at 3.560, 1 Y at 3.613, 2 Y at 3.641, 1 Y at 3.650, 2 Y at 3.733"}, {"element": "Y", "height_ang": -2.35, "neighbours_ang": "1 Y at 3.454, 2 Y at 3.561, 1 Y at 3.573, 2 Y at 3.580, 1 Y at 3.613, 1 Y at 3.618, 1 Y at 3.695, 2 Y at 3.733"}, {"element": "Y", "height_ang": -1.06, "neighbours_ang": "1 Y at 3.038, 1 Y at 3.433, 1 Y at 3.454, 3 Y at 3.560, 2 Y at 3.580, 1 Y at 3.618"}], "cell_ang": [[6.378, 0.0, 0.0], [0.0, 6.796, 0.0], [0.0, -2.344, 21.826]], "atoms_ang": ["Y 1.063 0.203 1.136", "Y 2.126 3.601 1.136", "Y 4.252 6.002 2.705", "Y 5.315 2.603 2.705", "Y 1.063 5.004 4.217", "Y 2.126 1.606 4.217", "Y 4.252 4.006 5.828", "Y 5.315 0.608 5.828", "Y 1.063 3.009 7.274", "Y 2.126 -0.389 7.274", "Y 4.252 2.011 8.938", "Y 5.315 5.410 8.938", "Y 1.063 1.014 10.222", "Y 2.126 4.412 10.222", "Y 4.252 4.842 12.350", "Y 5.315 1.444 12.350", "Y 1.063 3.844 13.634", "Y 2.126 0.446 13.634", "Y 4.252 2.847 15.298", "Y 5.315 -0.551 15.298", "Y 1.063 1.849 16.744", "Y 2.126 -1.549 16.744", "Y 4.252 0.852 18.354", "Y 5.315 4.250 18.354", "Y 1.063 -0.146 19.867", "Y 2.126 3.252 19.867", "Y 4.252 -1.143 21.435", "Y 5.315 2.255 21.435"]}}, "free_path": {"highest_energy_mJ_per_m2": {"r2SCAN": 536, "PBEsol": 547, "RPBE": 532, "LDA": 534}, "agreement": "The methods agree on the sign. They span 15, or 3% of their mean size.", "its_share_of_the_vector": 0.72, "curve_r2SCAN": {"share_of_the_vector": [0.062, 0.125, 0.188, 0.25, 0.312, 0.375, 0.438, 0.5, 0.562, 0.625, 0.688, 0.72, 0.75, 0.812, 0.875, 0.938], "energy_mJ_per_m2": [61.9, 178, 284, 351, 370, 369, 371, 386, 408, 462, 524, 536, 526, 428, 251, 71.6], "restoring_stress_GPa": [2.51, 2.92, 2.11, 0.89, 0.03, -0.16, 0.13, 0.61, 1.01, 1.71, 0.93, -0.04, -1.14, -3.44, -4.63, -3.48], "expansion_along_the_normal_ang": [0.04, 0.11, 0.19, 0.25, 0.27, 0.24, 0.19, 0.16, 0.14, 0.15, 0.2, 0.22, 0.23, 0.19, 0.1, 0.02], "move_to_the_side_ang": [0.0, 0.0, 0.0, 0.0, -0.01, -0.01, -0.03, -0.04, 0.0, 0.0, 0.0, 0.0, 0.0, 0.0, 0.0, 0.0], "shortest_distance_across_the_plane_ang": ["Y–Y 3.52", "Y–Y 3.43", "Y–Y 3.40", "Y–Y 3.40", "Y–Y 3.40", "Y–Y 3.39", "Y–Y 3.39", "Y–Y 3.30", "Y–Y 3.28", "Y–Y 3.24", "Y–Y 3.26", "Y–Y 3.28", "Y–Y 3.29", "Y–Y 3.32", "Y–Y 3.33", "Y–Y 3.40"]}, "at_the_highest_point_r2SCAN": {"on_the_coarser_mesh_mJ_per_m2": 545, "nearest_inequivalent_atoms": [{"element": "Y", "height_ang": -3.98, "neighbours_ang": "1 Y at 3.455, 2 Y at 3.538, 1 Y at 3.548, 1 Y at 3.585, 1 Y at 3.627, 1 Y at 3.653, 2 Y at 3.662, 1 Y at 3.682, 1 Y at 3.691, 1 Y at 3.710"}, {"element": "Y", "height_ang": -2.43, "neighbours_ang": "1 Y at 3.469, 1 Y at 3.497, 3 Y at 3.522, 1 Y at 3.629, 1 Y at 3.662, 1 Y at 3.669, 1 Y at 3.710, 1 Y at 3.752, 1 Y at 3.837"}, {"element": "Y", "height_ang": -2.43, "neighbours_ang": "1 Y at 3.467, 1 Y at 3.497, 1 Y at 3.518, 2 Y at 3.523, 1 Y at 3.627, 2 Y at 3.662, 1 Y at 3.708, 1 Y at 3.753, 1 Y at 3.841"}, {"element": "Y", "height_ang": -0.92, "neighbours_ang": "1 Y at 3.275, 2 Y at 3.440, 1 Y at 3.455, 1 Y at 3.471, 1 Y at 3.497, 1 Y at 3.663, 1 Y at 3.753, 1 Y at 3.837, 1 Y at 4.182"}, {"element": "Y", "height_ang": 0.92, "neighbours_ang": "1 Y at 3.278, 2 Y at 3.437, 1 Y at 3.456, 1 Y at 3.467, 1 Y at 3.493, 1 Y at 3.668, 1 Y at 3.762, 1 Y at 3.847, 1 Y at 4.173"}, {"element": "Y", "height_ang": 2.44, "neighbours_ang": "1 Y at 3.470, 1 Y at 3.493, 3 Y at 3.521, 1 Y at 3.629, 1 Y at 3.659, 1 Y at 3.666, 1 Y at 3.711, 1 Y at 3.759, 1 Y at 3.847"}], "cell_ang": [[6.378, 0.0, 0.0], [0.0, 6.796, 0.0], [0.002, -2.276, 21.882]], "atoms_ang": ["Y 1.065 0.203 1.114", "Y 2.126 3.601 1.114", "Y 4.255 6.002 2.669", "Y 5.314 2.603 2.669", "Y 1.068 5.004 4.204", "Y 2.123 1.606 4.203", "Y 4.272 4.006 5.776", "Y 5.297 0.608 5.777", "Y 1.104 3.009 7.299", "Y 2.088 -0.389 7.299", "Y 4.321 2.011 8.855", "Y 5.249 5.410 8.850", "Y 1.327 1.014 10.363", "Y 1.862 4.412 10.363", "Y 4.529 4.910 12.204", "Y 5.046 1.512 12.210", "Y 1.136 3.912 13.719", "Y 2.060 0.514 13.719", "Y 4.295 2.915 15.273", "Y 5.278 -0.483 15.272", "Y 1.085 1.917 16.795", "Y 2.110 -1.481 16.796", "Y 4.259 0.920 18.368", "Y 5.314 4.318 18.368", "Y 1.068 -0.078 19.902", "Y 2.127 3.320 19.902", "Y 4.256 -1.075 21.458", "Y 5.317 2.323 21.458"]}}, "perfect_crystal_r2SCAN": {"space_group": "P6_3/mmc (194)", "unstrained_cell_to_which_the_indices_refer": {"a_ang": 3.682, "b_ang": 3.682, "c_ang": 5.712, "alpha": 90.0, "beta": 90.0, "gamma": 120.0}, "bulk_modulus_at_fixed_shape_and_sites_GPa": 40, "atoms": [{"element": "Y", "neighbours_ang": "6 Y at 3.561, 6 Y at 3.682"}]}, "run_times": ["r²SCAN relaxation of the perfect crystal, in the DFT code (2 atoms): 30 s on 8 vCPUs (AMD EPYC).", "a search of paths of slip on the learned potential PET-MAD (16 atoms): 64 s on 16 vCPUs (AMD EPYC).", "r²SCAN single points of the perfect crystal, in the DFT code (28 atoms): 128 s on 8 vCPUs (AMD EPYC).", "r²SCAN relaxations and single points along a slip, in the DFT code, 33 runs (28 atoms): 50 to 275 s each on 16 vCPUs (AMD EPYC, AMD EPYC 9755, AMD EPYC 9R45, Intel Xeon, Intel Xeon 6975P-C, Intel Xeon Platinum 8488C).", "PBEsol search for the perfect crystal's volume, in the DFT code (2 atoms): 18 s on 8 vCPUs (Intel Xeon).", "PBEsol single points on r²SCAN's structures, in the DFT code (28 atoms): 37 s on 16 vCPUs (AMD EPYC).", "RPBE search for the perfect crystal's volume, in the DFT code (2 atoms): 19 s on 8 vCPUs (Intel Xeon).", "RPBE single points on r²SCAN's structures, in the DFT code (28 atoms): 55 s on 16 vCPUs (Intel Xeon).", "LDA search for the perfect crystal's volume, in the DFT code (2 atoms): 19 s on 8 vCPUs (Intel Xeon).", "LDA single points on r²SCAN's structures, in the DFT code (28 atoms): 90 s on 16 vCPUs (Intel Xeon)."]}